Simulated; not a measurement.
{"formula": "Rb5P3O10", "space_group": "C2/c", "property": "orbital make-up of the electronic states", "method": {"name": "r²SCAN, with Löwdin's projections of the states", "program": "our DFT code", "known_error": "In our tests on 61 crystals, our DFT code and VASP agreed within 0.05 eV on a centre and 1 point on a share nine times in ten, but another choice of orbitals often changes a share by 10 to 60% of itself, and typically moves a centre by 0.1 eV, or by 0.3 for an early metal's d and 0.7 for a metal's p."}, "notes": ["Our DFT code projects the states on free atoms' orbitals, made orthogonal by Löwdin's method, and our own script averages over energy, so counts and shares are approximate.", "A shell's centre is the mean energy of the middle 80% of its filled states, over all its element's atoms, and its marks are the means around their 10% and 90% points. Its count includes its share of the bonds, so a formally empty shell has one too.", "What a shell has below the lowest energy that is counted, as in the 2s bands of N, O and F, is left out, so its count can be short.", "Energies are from the valence-band top, and states are counted down to −12 eV, or −17 for Rb 4p. A shell may have gaps between its marks, so its centre is a mean and needn't be a level. Weight in a distant band can pull a mark far out, and the centre too.", "The shares of the highest filled and the lowest empty state are means over any states that are degenerate with them. Those within 0.3 eV can differ, since a flatter band nearby can outweigh that state.", "These states are calculated without spin–orbit coupling, which would split Rb 4p.", "The remaining notes are on the crystal's structure and ground state.", "The gap in r²SCAN is typically 20 to 30% too narrow, by our tests."], "caution": "Some of these results are doubtful; see the notes after them.", "values": {"filled_shells": {"Rb 4p": {"electrons_per_atom": 6.0, "centre_eV": -8.97, "lower_mark_eV": -9.4, "upper_mark_eV": -8.4}, "P 3p": {"electrons_per_atom": 1.1, "centre_eV": -4.86, "lower_mark_eV": -9.0, "upper_mark_eV": -2.2}, "O 2p": {"electrons_per_atom": 5.1, "centre_eV": -2.45, "lower_mark_eV": -6.2, "upper_mark_eV": -0.4}}, "shares_within_0.3_eV_of_the_valence_band_top_percent": {"O 2p": 98, "the rest": 2}, "shares_within_0.3_eV_of_the_conduction_band_bottom_percent": {"O 2p": 1, "the rest": 98}, "shares_of_the_highest_filled_state_percent": {"O 2p": 99, "the rest": 1}, "shares_of_the_lowest_empty_state_percent": {"the rest": 100}}, "structure": {"cell": {"a": 11.012, "b": 6.235, "c": 19.744, "beta": 96.8}, "sites": [["Rb", "4c", 0.25, 0.25, 0], ["Rb", "8f", 0.1014, 0.2393, 0.5761], ["Rb", "8f", 0.1999, 0.1809, 0.8188], ["P", "4e", 0, 0.3966, 0.25], ["P", "8f", 0.0561, 0.272, 0.3929], ["O", "8f", 0.0509, 0.2279, 0.3084], ["O", "8f", 0.0742, 0.2518, 0.0902], ["O", "8f", 0.1026, 0.4774, 0.7261], ["O", "8f", 0.1114, 0.4932, 0.4051], ["O", "8f", 0.1384, 0.0917, 0.4228]], "relaxed_in": "r²SCAN", "starting_structure": "a guess, made by putting other elements into another crystal's structure, and relaxing or resizing it with learned potentials"}, "ground_state": {"method": "r²SCAN", "program": "our DFT code", "energy_above_hull_meV_per_atom": 0, "magnetic_order": "none"}, "notes_on_the_results": {"notes": ["The highest energy at which Rb 4p holds most of the states is −8.36 eV, and the next band begins 0.35 eV above that.", "The rest of the states lies in shells that aren't named, such as most elements' outer s, or in no orbital, as between the atoms. At the conduction-band bottom it is so large that the named shells are a poor description. Most metals' empty p shells aren't projected on, so their neighbours' counts and shares take in part of that weight."]}, "run_times": {"this_property": ["Our DFT code, r²SCAN single point with density of states (36 atoms, 75 k-points, 300-point k-mesh for the density of states): 48 s on 16 vCPUs (AMD EPYC)."]}}